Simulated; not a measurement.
{"formula": "MnNi3Al4", "space_group": "P4/mmm", "property": "orbital make-up of the electronic states", "method": {"name": "r²SCAN, with Löwdin's projections of the states", "program": "our DFT code", "known_error": "In our tests on 61 crystals, our DFT code and VASP agreed within 0.05 eV on a centre and 1 point on a share nine times in ten, but another choice of orbitals often changes a share by 10 to 60% of itself, and typically moves a centre by 0.1 eV, or by 0.3 for an early metal's d and 0.7 for a metal's p."}, "notes": ["Our DFT code projects the states on free atoms' orbitals, made orthogonal by Löwdin's method, and our own script averages over energy, so counts and shares are approximate.", "A shell's centre is the mean energy of the middle 80% of its filled states, over all its element's atoms, and its marks are the means around their 10% and 90% points. Its count includes its share of the bonds, so a formally empty shell has one too.", "Energies are from the Fermi level, and states are counted down to −12 eV, or −17 for Al 3p. A shell may have gaps between its marks, so its centre is a mean and needn't be a level. Weight in a distant band can pull a mark far out, and the centre too.", "Densities of states are of both spins, and are converged to about 5%, except beside narrow peaks and in dips. Those at the Fermi level are averaged over about 0.1 eV, so beside a steep edge they take in its tail.", "The rest of the states lies in shells that aren't named, such as most elements' outer s, or in no orbital, as between the atoms. Most metals' empty p shells aren't projected on, so their neighbours' counts and shares take in part of that weight.", "The remaining notes are on the crystal's structure and ground state.", "r²SCAN can give a metal moments that are too large, or that the real one lacks, and can choose the wrong order."], "caution": "The crystal's structure or ground state is in some doubt; see the notes after the results.", "structure": {"cell": {"a": 2.836, "c": 12.178}, "sites": [["Mn", "1a", 0, 0, 0], ["Ni", "1b", 0, 0, 0.5], ["Ni", "2g", 0, 0, 0.2621], ["Al", "2h", 0.5, 0.5, 0.1419], ["Al", "2h", 0.5, 0.5, 0.381]], "relaxed_in": "r²SCAN", "starting_structure": "a guess, made by putting other elements into another crystal's structure, and relaxing or resizing it with learned potentials"}, "values": {"filled_shells": {"Mn 3d": {"electrons_per_atom": 5.8, "centre_eV": -2.37, "lower_mark_eV": -4.3, "upper_mark_eV": -0.7}, "Ni 3d": {"electrons_per_atom": 9.0, "centre_eV": -2.44, "lower_mark_eV": -4.1, "upper_mark_eV": -1.1}, "Al 3p": {"electrons_per_atom": 2.4, "centre_eV": -4.39, "lower_mark_eV": -8.3, "upper_mark_eV": -1.2}}, "states_at_the_fermi_level_per_eV_per_atom": 0.43, "mean_states_per_eV_per_atom_in_ranges_from_the_fermi_level": {"−1.5 to 0 eV": 0.53, "−0.3 to 0 eV": 0.5, "0 to 0.3 eV": 0.38, "0 to 1.5 eV": 0.32}, "shares_at_the_fermi_level_percent": {"Ni 3d": 39, "Al 3p": 27, "Mn 3d": 22, "the rest": 12}, "states_at_the_fermi_level_per_eV_per_atom_of_its_element": {"Mn 3d": 0.75, "Ni 3d": 0.45, "Al 3p": 0.23}}, "ground_state": {"method": "r²SCAN", "program": "our DFT code", "energy_above_hull_meV_per_atom": 7, "magnetic_order": "antiferromagnetic", "kind_of_order_is_decided_in_this_method": false}, "notes_on_the_results": {"notes": ["Within 1.5 eV of the Fermi level the density of states, per eV and atom and averaged over about 0.1 eV, is highest (0.74) at −0.60 eV. It stays above half of that from −1.23 to +0.18 eV. Within 1.5 eV of the Fermi level it is lowest (0.24) at +0.75 eV.", "The remaining notes are on the crystal's structure and ground state.", "The magnetic order is undecided, since the lowest states are too close to rank with confidence."]}, "run_times": {"this_property": ["Our DFT code, r²SCAN single point with density of states (16 atoms, 432 k-points, 1,587-point k-mesh for the density of states, spin-polarised): 29 s on 16 vCPUs (AMD EPYC)."]}}